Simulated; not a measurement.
{"film": "amorphous Ga–Zn oxide (Ga:Zn = 2:1)", "defect": "one added O", "series": "Added O atoms in amorphous Ga–Zn oxide (Ga:Zn = 2:1), from site to site", "method": "Plane-wave PAW DFT in our DFT code, at the one k-point (¼, ¼, ¼) and at the film's own fixed lattice. r²SCAN found the structures, with the middle of a smooth cutoff at 330 eV in the searches and then at 540 eV. HSE06, DD-PBE0 and HISS are single points at those structures, at 510 eV. DD-PBE0 has 1/ε∞ = 0.313 of exact exchange, by the film's calculated ε∞, and HISS is a double range-separated hybrid. An even number of electrons was relaxed without spin, and then tested for a lower magnetic state in r²SCAN, but in the hybrids only at a peroxide's saddles with a narrow gap. \"HSE06, relaxed\" is no single point, but has each structure converged again in HSE06. At each charge DFT relaxed starting structures about the site. Where a first round of those gave a form of the wanted sort, with an even number of electrons, a learned potential proposed more. The lowest form of that sort was taken, which needn't be the lowest in the cell. Where hops were searched, it then settled, step by step, into any lower minimum that it reaches with its charge kept, either over less than 0.2 eV or, if that minimum is no hop away, by a way no higher than its lowest hop. The film wasn't annealed about it. At −2 the added O is an oxide ion like the rest, and is taken to be the one that is left over when all O are matched to the perfect film's sites by the least movement. At 0 two O are bonded, as a peroxide. The first starts lay within about 3.5 Å of the chosen O, and were followed wherever they relaxed to. The charge −1, which has one hole within 4.2 Å of the added O, was searched from their forms. A single hole counts as trapped if two atoms have at least 0.45 of its spin in r²SCAN, by Hirshfeld's moments. r²SCAN tends to spread a hole, and to distort the film too little about it. It may find none where a hybrid would, and the hybrids' single points may bind one too weakly. That, or a missed form, would make the correlation energy U too low. So a hole was also relaxed in HSE06 directly, with the metals pushed back from one O near the defect, and the spin set there. It began from r²SCAN's lowest minimum, or from the form with no hole, and r²SCAN's starts may include its result. In \"HSE06, relaxed\", levels and comparisons between sites take the lower of the two forms, unless that hole went over 4.2 Å away. Where it's over 0.1 eV the lower, those comparisons leave out the other methods' values that involve this charge, as a film's means always do. They leave out those values in every method where HSE06's hole didn't stay at the defect, and r²SCAN's lies over 0.2 eV above one that spread or went elsewhere. A hop moves the defect by over 1.5 Å, or changes which anions are bonded to each other. It keeps its charge all the way, and in r²SCAN has a barrier back of at least 0.15 eV. Ways on which the charge leaves for a band weren't aimed at, and don't count. An oxide ion often moves by pushing on the next, so any O within 3 Å of it may make that move. But where the spare's own place moves no more than 1.5 Å, it's called a rearrangement, and isn't ranked among the ion's hops. A peroxide's paths were searched without spin, so a lower one on which its two holes part would be missed. A hop's barrier is r²SCAN's highest saddle over the start, with no zero-point energy or correction for images. Where it has several, those within 0.1 eV of that one were tested too, and some lower ones, as where its prefactor is large. So was every saddle at which a peroxide's bond is over 1.6 Å long, or shared with a third O, as the hybrids raise those. Its rate adds the waiting time over any of them that lengthens the wait by a quarter or more in some method. An untested one may still be the slowest. A rate is along that one way, and counts no time in any minimum but the start. A hop's end may fall further. A single hop may be undone, so these aren't the activation energies of diffusion. Climbing-image nudged elastic bands (NEBs) ran towards the likeliest neighbouring minima. A saddle was sought at each hump, and any that converged was relaxed down both sides, until saddles, or NEBs with no hump, joined the two ends, or a few rounds had run. The lowest hops found are given, with each sort of end in turn. Rates are from harmonic transition-state theory with quantum modes and no thermal expansion, times Skodje and Truhlar's tunnelling factor for a parabolic barrier. A prefactor is one saddle's rate divided by exp(−barrier/kT), so it includes the zero-point energy, which the barrier leaves out. Every method's rate has r²SCAN's prefactor, in which any other mode within 15 cm⁻¹ of zero counts as 15. The modes are the whole cell's, at the lower cutoff. Structures and charges are r²SCAN's. A way that was still unjoined after a few rounds of NEBs was dropped, unless those put it under every joined hop, in which case more were run. In, Ga and Zn count as bonded to O, F or N within 2.65, 2.35 and 2.5 Å, and to Cl within 0.35 more. Two anions are bonded within 2.1 Å, or 2.3 with Cl. A metal's count of O leaves out an added O₂. Its bond to O is broken or made if it passes that length by 0.15 Å on both sides.", "film's_making": "The film is modelled by 8 cubic, periodic and stoichiometric cells of 168 atoms, with no surface and no hydrogen of their own. A learned potential cooled each from a melt, at 10 K/ps from 1,900 to 700 K, at no pressure. r²SCAN relaxed the cells to zero pressure, though a cube keeps a shear stress of about 1 GPa, and aged them: it put a vacancy (neutral, and +2) or a proton at each O, or a hydride beside each metal atom, relaxed, undid that and relaxed again, and kept any form that was over 0.04 eV lower with no O–O or metal–metal bond. A wider search can still find lower ones. A sputtered or ALD film isn't made so, and its structure may differ.", "known_errors": "At 14 sites of seven such defects in two compositions, r²SCAN's search was repeated with about twice the starts and paths. Two, of F and Cl in an O's place, found lower starts and hadn't ended. Of the others' 14 lowest barriers, eight stayed within 0.05 eV, and six fell, by 3 to 23%, so a lower hop is often missed. Converged again in cells four times as large, in r²SCAN at the lower cutoff, 13 barriers moved by 0.06 eV (root mean square; 4% of their mean), and one of them by about 20%. Another, which moves 26 atoms, didn't converge there. At the same structures, 94 r²SCAN barriers, none of them O₂'s, differed in VASP by 0.05 eV (root mean square; 4% of their mean), and the oxide ion's by 9%. Against the RPA at the same structures, 131 barriers of F, Cl, N₂ and the oxide ion differed by 8% in r²SCAN, 4% in HSE06, 5% in DD-PBE0 and 14% in HISS (root mean squares, over their mean of 1.3 eV). But 31 of a peroxide were on average 5% under the RPA's in r²SCAN, and 28% over it in HSE06, 33% in DD-PBE0 and 55% in HISS. These defects' prefactors weren't tested, and nor was the harmonic approximation.", "lab_check": "We know of no measured barrier or rate that is surely this defect's, so these values are unchecked.", "cell": {"atoms": "Ga48 Zn24 O96", "side_Å": 12.83, "film's_density_g/cm³": 5.08}, "site": "cell 1, site 114, an O that was chosen at random, apart from its cell's others", "charges": [{"charge": "−2", "start": {"it_is": "an oxide ion", "its_anions": [{"atom": "O", "its_metals_(and_how_many_O_each_has)": "Ga at 1.81 Å (4 O), Zn at 1.95 Å (4 O), Ga at 2.06 Å (5 O)", "Bader_charge_e": -1.32}]}, "other_charges'_lowest_forms,_with_electrons_at_the_conduction_edge": {"0": {"away_Å": 2.0, "over_this_start,_with_that_move_but_no_barrier_eV": {"r²SCAN": 2.96, "HSE06": 3.46, "DD-PBE0": 4.61, "HISS": 4.32, "HSE06, relaxed": 3.49}}, "−1": {"away_Å": 0.1, "over_this_start,_with_that_move_but_no_barrier_eV": {"r²SCAN": 1.56, "HSE06": 1.98, "DD-PBE0": 2.55, "HISS": 2.42, "HSE06, relaxed": 1.99}}}, "search": "22 relaxations at neighbouring places, 14 NEBs and 18 saddles, some of which may be the same", "hops": [{"hop": "the spare oxide ion moves on", "the_spare's_place_moves,_whichever_O_takes_it,_by_Å": 1.82, "saddles_on_the_way": 1, "film's_change": {"furthest_move": "O by 1.82 Å", "move_over_0.5_Å": "4 O", "bonds_broken": "2 Ga–O and 2 Zn–O", "bonds_made": "4 Ga–O and 2 Zn–O"}, "saddle": {"its_unstable_mode_moves_most": "O", "moving_O's_metals": "Ga at 1.92 Å (5 O), Ga at 1.95 Å (5 O), Zn at 2.03 Å (5 O)", "atoms_within_3.5_Å_of_the_moving_O_xyz": "O 0.00 0.00 0.00; Ga 0.55 -1.79 -0.44; Ga -1.08 -0.41 1.57; Zn 0.35 1.89 0.66; Ga 1.47 0.66 -1.80; O 0.01 -1.97 1.49; O 0.54 -0.99 -2.22; O -1.24 1.42 1.73; O 1.77 2.09 -0.73; O -2.09 0.97 -1.73; O 2.36 -1.79 -0.03; Ga -0.91 0.02 -2.88; O -2.80 -1.01 0.83; Zn 2.33 -1.24 1.85; Ga -3.10 -0.33 -0.89; O 1.48 0.14 3.03; O 0.34 1.40 -3.10", "imaginary_wavenumber_cm⁻¹": 78}, "end": {"it_is": "an oxide ion", "its_anions": [{"atom": "O", "its_metals_(and_how_many_O_each_has)": "Ga at 1.90 Å (5 O), Ga at 1.94 Å (5 O), Ga at 1.97 Å (5 O)", "Bader_charge_e": -1.35}]}, "end_over_the_start_eV": {"r²SCAN": 0.5, "HSE06": 0.5, "DD-PBE0": 0.49, "HISS": 0.46, "HSE06, relaxed": 0.5}, "barrier_eV": {"r²SCAN": 0.87, "HSE06": 0.86, "DD-PBE0": 0.85, "HISS": 0.83, "HSE06, relaxed": 0.86}, "barrier's_range_across_methods": {"eV": 0.04, "percent_of_their_mean": 5}, "zero-point_change_eV": -0.01, "rates": {"100 °C": {"prefactor_THz": 3.0, "log10_of_the_rate_per_second": {"r²SCAN": 0.7, "HSE06": 0.8, "DD-PBE0": 1.0, "HISS": 1.2, "HSE06, relaxed": 0.8}, "range_in_decades": 0.5}, "250 °C": {"prefactor_THz": 3.2, "log10_of_the_rate_per_second": {"r²SCAN": 4.1, "HSE06": 4.2, "DD-PBE0": 4.3, "HISS": 4.5, "HSE06, relaxed": 4.2}, "range_in_decades": 0.4}, "400 °C": {"prefactor_THz": 3.2, "log10_of_the_rate_per_second": {"r²SCAN": 6.0, "HSE06": 6.1, "DD-PBE0": 6.2, "HISS": 6.3, "HSE06, relaxed": 6.1}, "range_in_decades": 0.3}}}, {"hop": "the spare oxide ion moves on", "the_spare's_place_moves,_whichever_O_takes_it,_by_Å": 6.34, "saddles_on_the_way": 2, "film's_change": {"furthest_move": "O by 2.65 Å", "move_over_0.5_Å": "6 O", "bonds_broken": "2 Ga–O and 2 Zn–O", "bonds_made": "2 Ga–O and 1 Zn–O"}, "saddle": {"its_unstable_mode_moves_most": "O", "moving_O's_metals": "Ga at 1.79 Å (4 O), Ga at 1.84 Å (5 O)", "atoms_within_3.5_Å_of_the_moving_O_xyz": "O 0.00 0.00 0.00; Ga 0.63 0.61 1.56; Ga -1.55 -0.98 -0.03; Ga -0.76 2.38 -0.62; O 0.37 2.37 0.97; O -2.79 0.58 -0.08; O -1.82 -1.18 1.90; O -1.86 -1.18 -1.93; O -1.09 1.68 -2.31; O 2.40 0.65 2.04; O -1.44 -2.87 0.10; O -0.06 0.62 3.34; O 0.81 -2.94 -1.56", "imaginary_wavenumber_cm⁻¹": 104}, "end": {"it_is": "an oxide ion", "its_anions": [{"atom": "O", "its_metals_(and_how_many_O_each_has)": "Ga at 1.91 Å (5 O), Ga at 1.93 Å (5 O), Ga at 1.93 Å (5 O)", "Bader_charge_e": -1.32}]}, "end_over_the_start_eV": {"r²SCAN": 0.79, "HSE06": 0.75, "DD-PBE0": 0.71, "HISS": 0.59, "HSE06, relaxed": 0.75}, "barrier_eV": {"r²SCAN": 0.97, "HSE06": 0.96, "DD-PBE0": 0.94, "HISS": 0.88, "HSE06, relaxed": 0.97}, "barrier's_range_across_methods": {"eV": 0.1, "percent_of_their_mean": 10}, "zero-point_change_eV": 0.03, "other_saddles_that_slow_it": [{"over_r²SCAN's_highest_eV": {"r²SCAN": -0.08, "HSE06": -0.05, "DD-PBE0": -0.04, "HISS": 0.0}, "imaginary_wavenumber_cm⁻¹": 125, "zero-point_change_eV": 0.01, "prefactor_THz": {"100 °C": 4.4, "250 °C": 5.0, "400 °C": 5.3}}], "rates": {"100 °C": {"prefactor_THz": 1.8, "log10_of_the_rate_per_second": {"r²SCAN": -0.9, "HSE06": -0.8, "DD-PBE0": -0.4, "HISS": 0.3, "HSE06, relaxed": -0.8}, "range_in_decades": 1.2}, "250 °C": {"prefactor_THz": 2.3, "log10_of_the_rate_per_second": {"r²SCAN": 2.9, "HSE06": 3.0, "DD-PBE0": 3.3, "HISS": 3.8, "HSE06, relaxed": 3.0}, "range_in_decades": 0.8}, "400 °C": {"prefactor_THz": 2.5, "log10_of_the_rate_per_second": {"r²SCAN": 5.1, "HSE06": 5.1, "DD-PBE0": 5.3, "HISS": 5.7, "HSE06, relaxed": 5.1}, "range_in_decades": 0.6}}, "notes": ["Its rates count the other saddle given too, while the barrier and the prefactor beside them are those of r²SCAN's highest alone. A height over it is from single points at both saddles, as the search left them, with spin tested only at a narrow gap. Relaxed HSE06 takes HSE06's."]}], "barriers_of_the_other_hops_that_were_found,_in_r²SCAN_at_the_lower_cutoff_eV": [1.05, 1.39, 1.82]}, {"charge": "0", "start": {"it_is": "a peroxide ion", "bonds": ["O–O at 1.486 Å"], "its_anions": [{"atom": "O", "its_metals_(and_how_many_O_each_has)": "Ga at 2.04 Å (5 O), Ga at 2.21 Å (5 O)", "Bader_charge_e": -0.73}, {"atom": "O", "its_metals_(and_how_many_O_each_has)": "Zn at 1.94 Å (4 O), Ga at 2.03 Å (5 O)", "Bader_charge_e": -0.71}]}, "other_charges'_lowest_forms,_with_electrons_at_the_conduction_edge": {"−1": {"away_Å": 2.0, "over_this_start,_with_that_move_but_no_barrier_eV": {"r²SCAN": -1.4, "HSE06": -1.48, "DD-PBE0": -2.07, "HISS": -1.9, "HSE06, relaxed": -1.5}}, "−2": {"away_Å": 2.0, "over_this_start,_with_that_move_but_no_barrier_eV": {"r²SCAN": -2.96, "HSE06": -3.46, "DD-PBE0": -4.61, "HISS": -4.32, "HSE06, relaxed": -3.49}}}, "search": "36 relaxations at neighbouring places, 15 NEBs and 20 saddles, some of which may be the same", "hops": [{"hop": "the O–O bond passes to another pair of O", "saddles_on_the_way": 1, "film's_change": {"furthest_move": "O by 1.67 Å", "move_over_0.5_Å": "4 O and 1 Ga", "bonds_broken": "2 Ga–O", "bonds_made": "1 Ga–O and 1 Zn–O"}, "saddle": {"its_unstable_mode_moves_most": "O", "bonds": ["O–O at 1.889 Å", "O–O at 2.020 Å"], "its_anions": [{"atom": "O", "its_metals_(and_how_many_O_each_has)": "Ga at 1.85 Å (4 O), Ga at 1.95 Å (5 O), Zn at 2.14 Å (5 O)", "Bader_charge_e": -1.01}, {"atom": "O", "its_metals_(and_how_many_O_each_has)": "Ga at 1.97 Å (5 O), Zn at 2.06 Å (5 O), Ga at 2.07 Å (5 O)", "Bader_charge_e": -0.74}, {"atom": "O", "its_metals_(and_how_many_O_each_has)": "Ga at 1.87 Å (5 O), Zn at 1.93 Å (4 O), Ga at 2.06 Å (5 O)", "Bader_charge_e": -1.1}], "moving_O's_metals": "Ga at 1.97 Å (5 O), Zn at 2.06 Å (5 O), Ga at 2.07 Å (5 O)", "atoms_within_3.5_Å_of_the_moving_O_xyz": "O 0.00 0.00 0.00; O 1.43 0.44 -1.15; Ga 1.77 -0.82 0.29; O -0.86 -0.68 1.69; Zn 0.14 2.00 -0.45; Ga -0.96 -1.82 0.21; O 0.78 -2.43 0.17; O -0.10 2.23 1.51; Ga 0.29 0.79 2.56; O 1.83 -0.15 1.99; O -2.28 -1.24 -0.96; O -1.69 2.06 -1.15; Ga -2.40 0.45 -1.73; O -0.76 -0.08 -2.91; Ga 1.05 0.06 -2.93", "imaginary_wavenumber_cm⁻¹": 255}, "end": {"it_is": "a peroxide ion", "bonds": ["O–O at 1.517 Å"], "its_anions": [{"atom": "O", "its_metals_(and_how_many_O_each_has)": "Ga at 1.86 Å (4 O), Ga at 2.01 Å (5 O)", "Bader_charge_e": -0.75}, {"atom": "O", "its_metals_(and_how_many_O_each_has)": "Zn at 1.95 Å (4 O), Ga at 1.98 Å (5 O)", "Bader_charge_e": -0.72}]}, "end_over_the_start_eV": {"r²SCAN": 0.83, "HSE06": 0.83, "DD-PBE0": 0.78, "HISS": 0.75}, "barrier_eV": {"r²SCAN": 1.29, "HSE06": 1.69, "DD-PBE0": 1.79, "HISS": 1.96, "HSE06, relaxed": 1.68}, "barrier's_range_across_methods": {"eV": 0.68, "percent_of_their_mean": 40}, "zero-point_change_eV": 0.0, "rates": {"100 °C": {"prefactor_THz": 4.8, "log10_of_the_rate_per_second": {"r²SCAN": -4.7, "HSE06": -10.2, "DD-PBE0": -11.5, "HISS": -13.9, "HSE06, relaxed": -10.0}, "range_in_decades": 9.2}, "250 °C": {"prefactor_THz": 4.8, "log10_of_the_rate_per_second": {"r²SCAN": 0.3, "HSE06": -3.6, "DD-PBE0": -4.6, "HISS": -6.2, "HSE06, relaxed": -3.5}, "range_in_decades": 6.5}, "400 °C": {"prefactor_THz": 4.8, "log10_of_the_rate_per_second": {"r²SCAN": 3.1, "HSE06": 0.0, "DD-PBE0": -0.7, "HISS": -2.0, "HSE06, relaxed": 0.1}, "range_in_decades": 5.1}}, "notes": ["At the end, relaxing in HSE06 led to another structure, with a move of 0.6 Å, so that has no value."]}], "barriers_of_the_other_hops_that_were_found,_in_r²SCAN_at_the_lower_cutoff_eV": [1.56, 1.78, 1.99, 2.06], "notes": ["r²SCAN's search found a way at about 1.28 eV on which its charge or spin doesn't stay in place, and which isn't counted.", "In r²SCAN, HSE06, DD-PBE0, HISS and relaxed HSE06, another charge's lowest form lies under the top of every hop that was found, so it may sooner change its charge in a film that has free electrons. Doing so in place may take more."]}], "note_on_the_runs": "A run of rough relaxations has up to four, with the time of all and the steps of the longest.", "run_times": ["rough r²SCAN relaxations of a search, in our DFT code, 15 runs (169 atoms): 241 to 1,059 s each on 4 vCPUs (AMD EPYC, AMD EPYC 9755, Intel Xeon).", "rough r²SCAN bands, with their saddles and descents, in our DFT code, 29 runs (169 atoms): 272 to 3,032 s each on 4 vCPUs (AMD EPYC, AMD EPYC 9755, Intel Xeon).", "r²SCAN saddle search and single point, in our DFT code, 3 runs (169 atoms): 214 to 576 s each on 8 vCPUs (AMD EPYC, AMD EPYC 9755, Intel Xeon).", "single points in HSE06, DD-PBE0, HISS, with the search for lower states, in our DFT code, 6 runs (169 atoms): 719 to 1,292 s each on 16 vCPUs (AMD EPYC, Intel Xeon 6975P-C).", "HSE06 saddle search and single point, in our DFT code, 3 runs (169 atoms): 693 to 823 s each on 16 vCPUs (AMD EPYC, AMD EPYC 9755).", "r²SCAN relaxation and single point, in our DFT code, 3 runs (169 atoms): 174 to 175 s each on 8 vCPUs (AMD EPYC).", "HSE06 relaxation and single point, in our DFT code, 3 runs (169 atoms): 555 to 1,106 s each on 16 vCPUs (AMD EPYC 9755, Intel Xeon, Intel Xeon Platinum 8259CL).", "the whole cell's rough r²SCAN force constants, by finite differences, in our DFT code, 5 runs (169 atoms): 10,517 to 15,565 s each on 4 vCPUs (AMD EPYC, Intel Xeon).", "the whole cell's rough r²SCAN force constants, by finite differences, in our DFT code (169 atoms): 175 s on one H100.", "single points in r²SCAN, HSE06, DD-PBE0, HISS, with the search for lower states, in our DFT code, 2 runs (169 atoms): 38 to 57 s each on one H100."]}